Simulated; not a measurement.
{"property": "energy of slip along a plane", "host": "InP", "host_structure": "zinc-blende", "slip": "slip by 1/2[1 -1 0] on (1 1 1), in the shuffle set", "condition": "−2% of biaxial strain", "series": ["The slip by 1/2[1 -1 0] on (1 1 1), in the shuffle set in zinc-blende InP, by biaxial strain"], "definition": "It's the generalised stacking-fault energy: the excess over the perfect crystal, for each unit of area, as the crystal above a plane slips on that below. Its highest value is the unstable fault energy, and isn't a dislocation's Peierls barrier. On the straight path the atoms and the cell relax only along the normal. Its second half mirrors its first. On the free path they also relax sideways, at right angles to the vector. No atom relaxes along the vector, and the plane keeps its smallest cell, so a lower route may exist. The strain lies in the fault's plane, and the crystal is free along the normal.", "method": "r²SCAN, with plane waves and PAW, in a leaning periodic cell of 12 atoms with no vacuum, and one slip plane in its 21 Å. The learned potential PET-MAD mapped 165 shifts, up to 1.5 Å to either side of the straight path, in the unstrained neutral crystal. Its lowest route gave the free path's starts. The plane waves faded out smoothly about a cutoff of 360 eV, with Gaussian smearing of 0.05 eV, and energies are taken to zero width. It was relaxed on 7×7×1 (generalised) k-points, and its energy is on 11×11×1 (generalised). The DFT code's search for lower electronic states ran on each final structure, and included magnetic ones. HSE06, PBEsol and LDA repeated the highest points as single points on r²SCAN's structures, at 300, 300 and 300 eV. The structures were scaled by 0.995 for PBEsol and 0.987 for LDA, which brings the pure host to that functional's own volume. HSE06 took the coarser mesh, and its energies add r²SCAN's change from that to the finer one. There is no spin–orbit coupling, and no vibration or temperature. Neighbours are listed out to 3.12 Å, or to 1.22 times the nearest one's distance if that is more.", "known_errors": "The energy of slip hasn't been checked against measurements. Cells half as long again moved six curves' tops by 0.3% on average. A search on a wider grid, with about four times the points, found no lower unbroken path for any of 20 curves drawn at random. The effect of strain or of carriers hasn't been checked against measurements.", "geometry_r2SCAN": {"vector_in_the_printed_cells_ang": [2.047, -3.545, 0.0], "its_length_ang": 4.093, "gap_between_the_atomic_planes_ang": 2.551}, "straight_path": {"highest_energy_mJ_per_m2": {"r2SCAN": 954, "HSE06": 1004, "PBEsol": 834, "LDA": 866}, "agreement": "The methods agree on the sign. They span 170, or 19% of their mean size.", "its_share_of_the_vector": 0.5, "steepest_slope_r2SCAN_GPa": 7.8, "curve_r2SCAN": {"share_of_the_vector": [0.071, 0.143, 0.214, 0.286, 0.357, 0.429, 0.5], "energy_mJ_per_m2": [28.3, 114, 256, 450, 675, 874, 954], "restoring_stress_GPa": [1.94, 3.9, 5.82, 7.38, 7.7, 5.32, 0.0], "expansion_along_the_normal_ang": [-0.01, -0.02, -0.04, -0.05, -0.06, -0.05, -0.05], "gap_on_the_mesh_eV": [1.8, 1.74, 1.62, 1.32, 1.02, 0.78, 0.72], "shortest_distance_across_the_plane_ang": ["In–P 2.56", "In–P 2.57", "In–P 2.61", "In–P 2.66", "In–P 2.75", "In–P 2.89", "In–P 3.06"]}, "at_the_highest_point_r2SCAN": {"on_the_coarser_mesh_mJ_per_m2": 955, "nearest_inequivalent_atoms": [{"element": "In", "height_ang": -4.67, "neighbours_ang": "3 P at 2.530, 1 P at 2.560", "bader_charge_e": 0.96}, {"element": "P", "height_ang": -2.11, "neighbours_ang": "3 In at 2.555, 1 In at 2.560", "bader_charge_e": -0.92}, {"element": "In", "height_ang": -1.14, "neighbours_ang": "3 P at 2.555, 2 P at 3.063", "bader_charge_e": 1.02}, {"element": "P", "height_ang": 1.14, "neighbours_ang": "3 In at 2.582, 2 In at 3.063", "bader_charge_e": -1.04}, {"element": "In", "height_ang": 2.18, "neighbours_ang": "1 P at 2.553, 3 P at 2.582", "bader_charge_e": 0.94}, {"element": "P", "height_ang": 4.73, "neighbours_ang": "3 In at 2.528, 1 In at 2.553", "bader_charge_e": -0.96}], "cell_ang": [[4.093, 0.0, 0.0], [2.047, 3.545, 0.0], [-1.023, 1.772, 20.661]], "atoms_ang": ["P 2.047 3.545 1.303", "In 2.047 1.182 2.203", "P 2.047 1.182 4.754", "In 4.093 2.363 5.659", "P 4.093 2.363 8.219", "In 2.047 3.545 9.190", "P 3.070 1.772 11.468", "In 1.023 2.954 12.508", "P 1.023 2.954 15.061", "In 3.070 4.136 15.958", "P 3.070 4.136 18.512", "In 3.070 1.772 19.412"]}}, "free_path": {"highest_energy_mJ_per_m2": {"r2SCAN": 843, "HSE06": 899, "PBEsol": 727, "LDA": 754}, "agreement": "The methods agree on the sign. They span 172, or 21% of their mean size.", "its_share_of_the_vector": 0.5, "curve_r2SCAN": {"share_of_the_vector": [0.071, 0.143, 0.214, 0.286, 0.357, 0.429, 0.5, 0.571, 0.643, 0.714, 0.786, 0.857, 0.929], "energy_mJ_per_m2": [28.3, 113, 250, 430, 626, 783, 843, 783, 626, 430, 250, 113, 28.3], "restoring_stress_GPa": [1.93, 3.82, 5.5, 6.65, 6.42, 3.99, 0.0, -3.99, -6.42, -6.65, -5.5, -3.82, -1.93], "expansion_along_the_normal_ang": [-0.01, -0.02, -0.04, -0.08, -0.11, -0.14, -0.16, -0.14, -0.11, -0.08, -0.04, -0.02, -0.01], "move_to_the_side_ang": [-0.02, -0.05, -0.15, -0.24, -0.38, -0.53, -0.59, -0.53, -0.38, -0.24, -0.15, -0.05, -0.02], "gap_on_the_mesh_eV": [1.79, 1.74, 1.56, 1.25, 0.92, 0.69, 0.67, 0.69, 0.92, 1.25, 1.56, 1.74, 1.79], "shortest_distance_across_the_plane_ang": ["In–P 2.56", "In–P 2.57", "In–P 2.60", "In–P 2.66", "In–P 2.74", "In–P 2.86", "In–P 3.03", "In–P 2.86", "In–P 2.74", "In–P 2.66", "In–P 2.60", "In–P 2.57", "In–P 2.56"]}, "at_the_highest_point_r2SCAN": {"on_the_coarser_mesh_mJ_per_m2": 844, "nearest_inequivalent_atoms": [{"element": "In", "height_ang": -4.6, "neighbours_ang": "2 P at 2.529, 1 P at 2.535, 1 P at 2.555", "bader_charge_e": 0.96}, {"element": "P", "height_ang": -2.05, "neighbours_ang": "1 In at 2.517, 1 In at 2.555, 2 In at 2.566", "bader_charge_e": -0.93}, {"element": "In", "height_ang": -1.1, "neighbours_ang": "1 P at 2.517, 2 P at 2.566, 2 P at 3.032", "bader_charge_e": 1.03}, {"element": "P", "height_ang": 1.1, "neighbours_ang": "1 In at 2.540, 2 In at 2.609, 2 In at 3.032", "bader_charge_e": -1.06}, {"element": "In", "height_ang": 2.14, "neighbours_ang": "1 P at 2.540, 1 P at 2.551, 2 P at 2.609", "bader_charge_e": 0.95}, {"element": "P", "height_ang": 4.69, "neighbours_ang": "3 In at 2.528, 1 In at 2.551", "bader_charge_e": -0.97}], "cell_ang": [[4.093, 0.0, 0.0], [2.047, 3.545, 0.0], [-1.532, 1.479, 20.551]], "atoms_ang": ["P 2.074 3.561 1.357", "In 2.074 1.198 2.258", "P 2.092 1.208 4.807", "In 4.142 2.391 5.712", "P 3.998 2.308 8.262", "In 1.920 3.472 9.219", "P 2.550 1.472 11.409", "In 0.460 2.629 12.458", "P 0.546 2.678 15.007", "In 2.592 3.860 15.904", "P 2.592 3.859 18.456", "In 2.591 1.496 19.357"]}}, "perfect_crystal_r2SCAN": {"space_group": "F-43m (216)", "unstrained_cell_to_which_the_indices_refer": {"a_ang": 5.907, "b_ang": 5.907, "c_ang": 5.907, "alpha": 90.0, "beta": 90.0, "gamma": 90.0}, "bulk_modulus_at_fixed_shape_and_sites_GPa": 68, "unstrained_gap_eV": 1.03, "stress_xx_yy_zz_GPa_tension_positive": [-3.1, -3.1, 0.0], "atoms": [{"element": "P", "neighbours_ang": "3 In at 2.529, 1 In at 2.551", "bader_charge_e": -0.98}, {"element": "In", "neighbours_ang": "3 P at 2.529, 1 P at 2.551", "bader_charge_e": 0.98}]}, "run_times": ["r²SCAN relaxation of the perfect crystal, in the DFT code (2 atoms): 7 s on 8 vCPUs (AMD EPYC).", "a search of paths of slip on the learned potential PET-MAD (8 atoms): 21 s on 16 vCPUs (AMD EPYC).", "r²SCAN single points of the perfect crystal, in the DFT code (12 atoms): 35 s on 8 vCPUs (Intel Xeon).", "r²SCAN relaxations and single points along a slip, in the DFT code, 3 runs (12 atoms): 59 to 821 s each on 16 vCPUs (AMD EPYC, Intel Xeon).", "HSE06 single points on r²SCAN's structures, in the DFT code (12 atoms): 66 s on 16 vCPUs (AMD EPYC).", "PBEsol search for the perfect crystal's volume, in the DFT code (2 atoms): 4 s on 8 vCPUs (AMD EPYC).", "PBEsol single points on r²SCAN's structures, in the DFT code (12 atoms): 25 s on 16 vCPUs (AMD EPYC).", "LDA search for the perfect crystal's volume, in the DFT code (2 atoms): 4 s on 8 vCPUs (AMD EPYC).", "LDA single points on r²SCAN's structures, in the DFT code (12 atoms): 37 s on 16 vCPUs (AMD EPYC 9755)."]}